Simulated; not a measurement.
{"material": "Pca2₁ ZrO₂(100) on P6₃mc AlN(10-10)", "family": "junctions of semiconductors and insulators", "design": {"substrate": "AlN", "film": "ZrO2 Pca2_1", "fit": 1}, "method": "One abrupt interface between two stoichiometric slabs in vacuum, at 0 K, with the film strained to the substrate. Each crystal was relaxed beforehand in r²SCAN+rVV10 in VASP. The learned potential PET-MAD ranked its faces and endings, and with D3 chose the arrangement, and but for a ferromagnet set the film's thinning and inner displacements and each slab's far face, which DFT holds as they are. r²SCAN+rVV10 in our DFT code (PAW, 480 eV, dipole correction) relaxed up to 6 Å on each side of the interface, and the same atoms of each slab alone, for up to three pairs of endings. The values are those of the pair with the highest work of separation less what its two cuts cost in the potential. Band edges are those of the unstrained bulk crystals in HSE06, plus any spin–orbit shift from r²SCAN in VASP, lined up by the atoms' potentials in each slab's middle, and followed to the interface along any field there.", "check_against_measurements": {"summary": "The valence offsets were compared with published measurements on 103 pairs, whatever face was measured, and the conduction offsets on 40, many of them derived from measured gaps. They were 0.91 and 0.93 eV off (root mean square). Half of the valence offsets were within 0.38 eV, but 19 missed by over 1 eV, and the worst by 3.9 eV. Sorted afterwards, those with a face that is said to be made neutral by a partly filled plane, or with a warning of a field, did no better than predicting no change, and those with a gap of over 6 eV were about 1.2 eV off. The work and the dipole are unchecked. About a fifth of the library was added after this comparison: most of its magnets, ordered alloys and semimetals, every crystal of over 24 atoms, and those with Pr, Nd or a noble gas.", "properties": {"valence offset": {"bar": "missed, with a mean error in a change of 0.92 eV, against a bar of 0.35 and 1.76 for predicting no change", "least_change_taken_as_resolved": "0.95 eV"}, "conduction offset": {"bar": "missed, with a mean error in a change of 0.70 eV, against a bar of 0.35 and 1.42 for predicting no change", "least_change_taken_as_resolved": "0.95 eV"}}}, "known_limit": "An outer plane is only partly filled on ZrO₂(100) (which keeps O of a plane of O₂). Such a face's bare levels may be far from a real surface's, and so may the line-up where the crystals hardly bond. The comparison with measurements didn't count these among its partly filled polar planes.", "warnings": ["Nothing tests whether the two crystals would react, or whether this interface could be grown. Other faces, endings or oxygen contents can give very different values."], "caution": "Some of these results are doubtful; see the notes after them.", "substrate": {"formula": "AlN", "space_group": "P6_3mc", "lattice_lengths_A": [3.102, 3.102, 4.972], "face": "(10-10)", "cells_in_the_ending": 1, "outer_planes_before_relaxing": "AlN, AlN at 0.9 Å, AlN at 2.7 Å", "hse06_gap_eV": 5.64, "spin_orbit_coupling_included": false, "bare_ionisation_energy_eV": 6.85, "bare_electron_affinity_eV": 1.21}, "film": {"formula": "ZrO2", "space_group": "Pca2_1", "lattice_lengths_A": [5.272, 5.064, 5.085], "face": "(100)", "cells_in_the_ending": 1, "outer_planes_before_relaxing": "O, O at 0.5 Å, Zr at 1.1 Å, Zr at 1.4 Å", "hse06_gap_eV": 5.5, "spin_orbit_coupling_included": true, "bare_ionisation_energy_eV": 8.54, "bare_electron_affinity_eV": 3.04}, "fit": "3 cells of ZrO₂(100) on 5 of AlN(10-10), with [010] along [0001], in 77.1 Å² and 266 atoms; the film is strained by +1.7% and −1.8% in the plane and +0.5% along its normal", "values": {"valence_offset_eV": -1.5, "conduction_offset_eV": -1.65, "work_of_separation_J_per_m2": 2.35, "shortest_distance_across_A": 1.79, "interface_dipole_eV": 0.19, "alignment": "staggered (type II), with the lower conduction edge in ZrO₂ and the higher valence edge in AlN"}, "standard_errors": {}, "definitions": {"valence_offset_eV": "The film's valence edge less the substrate's.", "conduction_offset_eV": "The film's conduction edge less the substrate's.", "work_of_separation_J_per_m2": "The energy to part the interface into two relaxed slabs, with the film still strained.", "shortest_distance_across_A": "The shortest distance between an atom of the substrate and one of the film.", "interface_dipole_eV": "How far joining raises the film's levels against the substrate's, from where a common vacuum level puts them."}, "search": ["the learned potential PET-MAD, with D3's dispersion, relaxed 32 placings, and has a work of separation of 2.31 J/m² for this one", "AlN ends, before relaxing and in one cell of its face, in AlN, AlN at 0.9 Å, AlN at 2.7 Å", "ZrO₂ ends, before relaxing and in one cell of its face, in O, O at 0.5 Å, Zr at 1.1 Å, Zr at 1.4 Å"], "other_endings": [], "bonding": "shortest distance across 1.79 Å (O–Al, the film's atom first); contacts within 1.17 times their covalent radii and 0.7 Å of both atoms' shortest: O–Al 6.5 per nm² at 1.79–1.88 Å, Zr–N 5.2 per nm² at 2.23–2.52 Å, Zr–Al 1.3 per nm² at 2.89 Å", "structure": {"cell_A": [[0.0, 4.972, 0.0], [-15.508, 0.0, 0.0], [0.0, 0.0, 50.4]], "symbols": "Al N Al N Al N Al N Al N Al N Al N Al N Al N Al N Al N Al N Al N Al N Al N Al N Al N Al N Al N Al N Al N Al N Al N Al N Al N Al N Al N Al N Al N Al N Al N Al N Al N Al N Al N Al N Al N Al N Al N Al N Al N Al N Al N Al N Al N Al N Al N Al N Al N Al N Al N Al N Al N Al N Al N Al N Al N Al N Al N Al N Al N Al N Al N Al N Al N Al N Al N Al N Al N Al N O O Zr Zr O O O O Zr Zr O O O O Zr Zr O O O O Zr Zr O O O O Zr Zr O O O O Zr Zr O O O O Zr Zr O O O O Zr Zr O O O O Zr Zr O O O O Zr Zr O O O O Zr Zr O O O O Zr Zr O O O O Zr Zr O O O O Zr Zr O O O O Zr Zr O O O O Zr Zr O O O O Zr Zr O O O O Zr Zr O O O O Zr Zr O O O O Zr Zr O O O O Zr Zr O O", "substrate_atoms": 140, "positions_from_the_learned_potential_A": [[-9.31, 4.84, 7.16], [-9.31, 3.09, 6.96], [-10.86, 2.5, 7.73], [-10.86, 0.6, 7.79], [-10.86, 4.95, 9.64], [-10.86, 3.06, 9.6], [-12.41, 2.49, 10.49], [-12.41, 0.59, 10.49], [-9.3, 4.96, 12.28], [-9.3, 3.07, 12.28], [-10.86, 2.48, 13.18], [-10.86, 0.58, 13.18], [-10.86, 4.96, 14.97], [-10.86, 3.07, 14.97], [-12.41, 2.48, 15.87], [-12.41, 0.58, 15.87], [-9.3, 4.96, 17.66], [-9.3, 3.07, 17.66], [-10.86, 2.48, 18.55], [-10.86, 0.58, 18.55], [-10.83, 0.0, 20.35], [-10.83, 3.08, 20.31], [-12.39, 2.5, 21.18], [-12.38, 0.61, 21.19], [-9.28, 0.04, 23.17], [-9.29, 3.11, 23.02], [-10.84, 2.46, 23.85], [-10.9, 0.57, 24.09], [-6.21, 4.84, 7.16], [-6.2, 3.09, 6.96], [-7.75, 2.5, 7.73], [-7.76, 0.6, 7.79], [-7.76, 4.95, 9.64], [-7.76, 3.06, 9.6], [-9.31, 2.49, 10.49], [-9.31, 0.59, 10.49], [-6.2, 4.96, 12.28], [-6.2, 3.07, 12.28], [-7.75, 2.48, 13.18], [-7.75, 0.58, 13.18], [-7.75, 4.96, 14.97], [-7.75, 3.07, 14.97], [-9.3, 2.48, 15.87], [-9.3, 0.58, 15.87], [-6.2, 4.96, 17.66], [-6.2, 3.07, 17.66], [-7.75, 2.48, 18.55], [-7.75, 0.58, 18.55], [-7.78, 4.97, 20.34], [-7.77, 3.07, 20.32], [-9.3, 2.49, 21.24], [-9.3, 0.59, 21.31], [-6.2, 4.94, 22.9], [-6.2, 3.07, 22.89], [-7.7, 2.58, 23.81], [-7.65, 0.71, 23.94], [-3.1, 4.84, 7.16], [-3.1, 3.09, 6.96], [-4.65, 2.5, 7.73], [-4.65, 0.6, 7.79], [-4.65, 4.95, 9.64], [-4.65, 3.06, 9.6], [-6.2, 2.49, 10.49], [-6.2, 0.59, 10.49], [-3.1, 4.96, 12.28], [-3.1, 3.07, 12.28], [-4.65, 2.48, 13.18], [-4.65, 0.58, 13.18], [-4.65, 4.96, 14.97], [-4.65, 3.07, 14.97], [-6.2, 2.48, 15.87], [-6.2, 0.58, 15.87], [-3.1, 4.96, 17.66], [-3.1, 3.07, 17.66], [-4.65, 2.48, 18.55], [-4.65, 0.58, 18.55], [-4.62, 4.95, 20.34], [-4.63, 3.05, 20.32], [-6.2, 2.47, 21.15], [-6.21, 0.58, 21.15], [-3.14, 4.88, 23.15], [-3.13, 2.98, 23.05], [-4.73, 2.3, 23.8], [-4.76, 0.43, 23.93], [-0.0, 4.84, 7.16], [-0.0, 3.09, 6.96], [-1.55, 2.5, 7.73], [-1.55, 0.6, 7.79], [-1.55, 4.95, 9.64], [-1.55, 3.06, 9.6], [-3.1, 2.49, 10.49], [-3.1, 0.59, 10.49], [-0.0, 4.96, 12.28], [-0.0, 3.07, 12.28], [-1.55, 2.48, 13.18], [-1.55, 0.58, 13.18], [-1.55, 4.96, 14.97], [-1.55, 3.07, 14.97], [-3.1, 2.48, 15.87], [-3.1, 0.58, 15.87], [-0.0, 4.96, 17.66], [-0.0, 3.07, 17.66], [-1.55, 2.48, 18.55], [-1.55, 0.58, 18.55], [-1.56, 4.96, 20.38], [-1.56, 3.06, 20.35], [-3.09, 2.44, 21.26], [-3.11, 0.54, 21.29], [-15.49, 0.08, 23.11], [-0.02, 3.15, 23.09], [-1.54, 2.5, 24.07], [-1.59, 0.6, 24.01], [-12.41, 4.84, 7.16], [-12.41, 3.09, 6.96], [-13.96, 2.5, 7.73], [-13.96, 0.6, 7.79], [-13.96, 4.95, 9.64], [-13.96, 3.06, 9.6], [-0.0, 2.49, 10.49], [-0.0, 0.59, 10.49], [-12.41, 4.96, 12.28], [-12.41, 3.07, 12.28], [-13.96, 2.48, 13.18], [-13.96, 0.58, 13.18], [-13.96, 4.96, 14.97], [-13.96, 3.07, 14.97], [-15.51, 2.48, 15.87], [-15.51, 0.58, 15.87], [-12.41, 4.96, 17.66], [-12.41, 3.07, 17.66], [-13.96, 2.48, 18.55], [-13.96, 0.58, 18.55], [-13.97, 0.02, 20.36], [-13.97, 3.08, 20.34], [-0.02, 2.51, 21.29], [-0.01, 0.61, 21.26], [-12.41, 0.04, 22.98], [-12.32, 3.12, 22.92], [-13.88, 2.55, 23.8], [-13.89, 0.73, 23.81], [-4.79, 4.31, 43.44], [-7.53, 1.79, 43.25], [-6.11, 0.5, 42.5], [-8.76, 3.07, 42.32], [-5.17, 1.99, 41.63], [-7.41, 4.38, 41.37], [-4.83, 4.38, 40.83], [-7.84, 2.02, 40.5], [-6.13, 3.1, 39.89], [-8.74, 0.47, 39.58], [-5.35, 1.47, 39.0], [-7.42, 4.1, 38.58], [-4.84, 4.09, 38.25], [-7.99, 1.45, 37.78], [-6.12, 0.46, 37.25], [-8.71, 3.13, 36.91], [-5.4, 2.14, 36.37], [-7.41, 4.47, 35.85], [-4.82, 4.47, 35.66], [-7.99, 2.14, 35.14], [-6.12, 3.13, 34.6], [-8.71, 0.46, 34.26], [-5.41, 1.45, 33.72], [-7.42, 4.08, 33.21], [-4.84, 4.08, 33.01], [-7.99, 1.45, 32.49], [-6.12, 0.46, 31.95], [-8.71, 3.13, 31.61], [-5.4, 2.14, 31.07], [-7.44, 4.45, 30.59], [-4.87, 4.5, 30.28], [-7.83, 2.02, 29.88], [-6.21, 3.18, 29.31], [-8.75, 0.47, 28.95], [-4.92, 2.01, 28.34], [-7.7, 3.93, 28.04], [-5.12, 4.53, 27.41], [-7.84, 1.26, 26.98], [-6.49, 0.31, 25.82], [-9.04, 2.96, 26.78], [-5.3, 2.34, 25.53], [-7.66, 3.52, 25.38], [-15.13, 4.31, 43.44], [-2.36, 1.79, 43.25], [-0.94, 0.5, 42.5], [-3.59, 3.07, 42.32], [-15.5, 1.99, 41.63], [-2.24, 4.38, 41.37], [-15.17, 4.38, 40.83], [-2.67, 2.02, 40.5], [-0.96, 3.1, 39.89], [-3.57, 0.47, 39.58], [-0.18, 1.47, 39.0], [-2.25, 4.1, 38.58], [-15.18, 4.09, 38.25], [-2.82, 1.45, 37.78], [-0.96, 0.46, 37.25], [-3.54, 3.13, 36.91], [-0.23, 2.14, 36.37], [-2.24, 4.47, 35.85], [-15.16, 4.47, 35.66], [-2.82, 2.14, 35.14], [-0.95, 3.13, 34.6], [-3.54, 0.46, 34.26], [-0.24, 1.45, 33.72], [-2.25, 4.08, 33.21], [-15.18, 4.08, 33.01], [-2.82, 1.45, 32.49], [-0.96, 0.46, 31.95], [-3.54, 3.13, 31.61], [-0.23, 2.14, 31.07], [-2.26, 4.46, 30.6], [-15.18, 4.47, 30.31], [-2.68, 2.04, 29.89], [-1.02, 3.17, 29.33], [-3.59, 0.52, 28.96], [-15.36, 1.74, 28.46], [-2.47, 4.03, 28.05], [-15.42, 4.28, 27.57], [-2.74, 1.31, 27.1], [-1.35, 0.22, 26.2], [-3.87, 3.0, 26.76], [-0.28, 1.96, 25.72], [-2.33, 3.49, 25.49], [-9.96, 4.31, 43.44], [-12.7, 1.79, 43.25], [-11.28, 0.5, 42.5], [-13.92, 3.07, 42.32], [-10.34, 1.99, 41.63], [-12.58, 4.38, 41.37], [-10.0, 4.38, 40.83], [-13.01, 2.02, 40.5], [-11.3, 3.1, 39.89], [-13.91, 0.47, 39.58], [-10.52, 1.47, 39.0], [-12.59, 4.1, 38.58], [-10.01, 4.09, 38.25], [-13.16, 1.45, 37.78], [-11.29, 0.46, 37.25], [-13.88, 3.13, 36.91], [-10.57, 2.14, 36.37], [-12.58, 4.47, 35.85], [-9.99, 4.47, 35.66], [-13.16, 2.14, 35.14], [-11.29, 3.13, 34.6], [-13.88, 0.46, 34.26], [-10.58, 1.45, 33.72], [-12.59, 4.08, 33.21], [-10.01, 4.08, 33.01], [-13.16, 1.45, 32.49], [-11.29, 0.46, 31.95], [-13.88, 3.13, 31.61], [-10.57, 2.14, 31.07], [-12.59, 4.42, 30.56], [-10.02, 4.5, 30.3], [-13.0, 1.99, 29.87], [-11.34, 3.14, 29.29], [-13.84, 0.38, 28.96], [-10.07, 1.93, 28.3], [-12.8, 3.81, 27.95], [-10.3, 4.47, 27.59], [-12.97, 1.14, 27.11], [-11.85, 4.75, 26.0], [-14.34, 2.65, 26.86], [-10.67, 3.02, 25.54], [-13.33, 3.48, 25.33]], "relaxed_positions_A": [[-9.31, 4.84, 7.16], [-9.31, 3.09, 6.96], [-10.86, 2.5, 7.73], [-10.86, 0.6, 7.79], [-10.86, 4.95, 9.64], [-10.86, 3.06, 9.6], [-12.41, 2.49, 10.49], [-12.41, 0.59, 10.49], [-9.3, 4.96, 12.28], [-9.3, 3.07, 12.28], [-10.86, 2.48, 13.18], [-10.86, 0.58, 13.18], [-10.86, 4.96, 14.97], [-10.86, 3.07, 14.97], [-12.41, 2.48, 15.87], [-12.41, 0.58, 15.87], [-9.3, 4.96, 17.66], [-9.3, 3.07, 17.66], [-10.86, 2.48, 18.55], [-10.86, 0.58, 18.55], [-10.84, -0.02, 20.34], [-10.84, 3.06, 20.32], [-12.4, 2.48, 21.19], [-12.38, 0.59, 21.2], [-9.29, -0.04, 23.17], [-9.31, 3.03, 23.02], [-10.85, 2.38, 23.86], [-10.9, 0.49, 24.11], [-6.21, 4.84, 7.16], [-6.2, 3.09, 6.96], [-7.75, 2.5, 7.73], [-7.76, 0.6, 7.79], [-7.76, 4.95, 9.64], [-7.76, 3.06, 9.6], [-9.31, 2.49, 10.49], [-9.31, 0.59, 10.49], [-6.2, 4.96, 12.28], [-6.2, 3.07, 12.28], [-7.75, 2.48, 13.18], [-7.75, 0.58, 13.18], [-7.75, 4.96, 14.97], [-7.75, 3.07, 14.97], [-9.3, 2.48, 15.87], [-9.3, 0.58, 15.87], [-6.2, 4.96, 17.66], [-6.2, 3.07, 17.66], [-7.75, 2.48, 18.55], [-7.75, 0.58, 18.55], [-7.78, 4.96, 20.34], [-7.78, 3.07, 20.32], [-9.32, 2.46, 21.22], [-9.31, 0.56, 21.32], [-6.2, 4.99, 22.92], [-6.23, 3.1, 22.9], [-7.72, 2.46, 23.77], [-7.66, 0.61, 23.98], [-3.1, 4.84, 7.16], [-3.1, 3.09, 6.96], [-4.65, 2.5, 7.73], [-4.65, 0.6, 7.79], [-4.65, 4.95, 9.64], [-4.65, 3.06, 9.6], [-6.2, 2.49, 10.49], [-6.2, 0.59, 10.49], [-3.1, 4.96, 12.28], [-3.1, 3.07, 12.28], [-4.65, 2.48, 13.18], [-4.65, 0.58, 13.18], [-4.65, 4.96, 14.97], [-4.65, 3.07, 14.97], [-6.2, 2.48, 15.87], [-6.2, 0.58, 15.87], [-3.1, 4.96, 17.66], [-3.1, 3.07, 17.66], [-4.65, 2.48, 18.55], [-4.65, 0.58, 18.55], [-4.63, 4.97, 20.34], [-4.64, 3.07, 20.33], [-6.21, 2.49, 21.15], [-6.21, 0.6, 21.17], [-3.17, 4.96, 23.19], [-3.15, 3.05, 23.06], [-4.75, 2.45, 23.83], [-4.82, 0.58, 24.05], [-0.0, 4.84, 7.16], [-0.0, 3.09, 6.96], [-1.55, 2.5, 7.73], [-1.55, 0.6, 7.79], [-1.55, 4.95, 9.64], [-1.55, 3.06, 9.6], [-3.1, 2.49, 10.49], [-3.1, 0.59, 10.49], [0.0, 4.96, 12.28], [0.0, 3.07, 12.28], [-1.55, 2.48, 13.18], [-1.55, 0.58, 13.18], [-1.55, 4.96, 14.97], [-1.55, 3.07, 14.97], [-3.1, 2.48, 15.87], [-3.1, 0.58, 15.87], [0.0, 4.96, 17.66], [0.0, 3.07, 17.66], [-1.55, 2.48, 18.55], [-1.55, 0.58, 18.55], [-1.57, 4.98, 20.38], [-1.56, 3.08, 20.36], [-3.11, 2.48, 21.27], [-3.13, 0.58, 21.32], [-15.49, 0.08, 23.11], [-0.02, 3.15, 23.11], [-1.56, 2.52, 24.04], [-1.59, 0.62, 24.04], [-12.41, 4.84, 7.16], [-12.41, 3.09, 6.96], [-13.96, 2.5, 7.73], [-13.96, 0.6, 7.79], [-13.96, 4.95, 9.64], [-13.96, 3.06, 9.6], [-0.0, 2.49, 10.49], [-0.0, 0.59, 10.49], [-12.41, 4.96, 12.28], [-12.41, 3.07, 12.28], [-13.96, 2.48, 13.18], [-13.96, 0.58, 13.18], [-13.96, 4.96, 14.97], [-13.96, 3.07, 14.97], [-15.51, 2.48, 15.87], [-15.51, 0.58, 15.87], [-12.41, 4.96, 17.66], [-12.41, 3.07, 17.66], [-13.96, 2.48, 18.55], [-13.96, 0.58, 18.55], [-13.98, 0.01, 20.36], [-13.97, 3.08, 20.35], [-0.02, 2.51, 21.29], [-0.02, 0.61, 21.27], [-12.43, 0.0, 22.99], [-12.33, 3.08, 22.95], [-13.89, 2.52, 23.83], [-13.89, 0.69, 23.84], [-4.67, 4.2, 43.46], [-7.41, 1.67, 43.27], [-5.99, 0.38, 42.52], [-8.64, 2.95, 42.34], [-5.05, 1.88, 41.65], [-7.29, 4.26, 41.39], [-4.72, 4.27, 40.85], [-7.72, 1.91, 40.52], [-6.01, 2.98, 39.91], [-8.62, 0.36, 39.6], [-5.23, 1.36, 39.02], [-7.31, 3.98, 38.6], [-4.73, 3.98, 38.27], [-7.88, 1.33, 37.81], [-6.01, 0.35, 37.27], [-8.59, 3.01, 36.93], [-5.29, 2.02, 36.39], [-7.29, 4.36, 35.87], [-4.71, 4.36, 35.68], [-7.87, 2.02, 35.16], [-6.01, 3.01, 34.62], [-8.59, 0.35, 34.28], [-5.29, 1.33, 33.74], [-7.31, 3.97, 33.23], [-4.72, 3.97, 33.03], [-7.88, 1.33, 32.51], [-6.01, 0.35, 31.97], [-8.59, 3.01, 31.63], [-5.29, 2.02, 31.09], [-7.32, 4.34, 30.59], [-4.74, 4.39, 30.38], [-7.75, 1.91, 29.88], [-6.09, 3.09, 29.3], [-8.61, 0.33, 28.93], [-4.86, 1.87, 28.31], [-7.6, 3.74, 27.99], [-5.05, 4.38, 27.72], [-7.77, 1.06, 26.99], [-6.49, -0.13, 25.79], [-9.03, 2.74, 26.82], [-5.14, 3.11, 25.45], [-7.74, 3.32, 25.35], [-15.01, 4.2, 43.46], [-2.24, 1.67, 43.27], [-0.82, 0.38, 42.52], [-3.47, 2.95, 42.34], [-15.39, 1.88, 41.65], [-2.12, 4.26, 41.39], [-15.05, 4.27, 40.85], [-2.55, 1.91, 40.52], [-0.85, 2.98, 39.91], [-3.45, 0.36, 39.6], [-0.06, 1.36, 39.02], [-2.14, 3.98, 38.6], [-15.06, 3.98, 38.27], [-2.71, 1.33, 37.81], [-0.84, 0.35, 37.27], [-3.42, 3.01, 36.93], [-0.12, 2.02, 36.39], [-2.12, 4.36, 35.87], [-15.05, 4.36, 35.68], [-2.7, 2.02, 35.16], [-0.84, 3.01, 34.62], [-3.42, 0.35, 34.28], [-0.12, 1.33, 33.74], [-2.14, 3.97, 33.23], [-15.06, 3.97, 33.03], [-2.71, 1.33, 32.51], [-0.84, 0.35, 31.97], [-3.42, 3.01, 31.63], [-0.12, 2.02, 31.09], [-2.14, 4.36, 30.64], [-15.05, 4.36, 30.36], [-2.6, 1.97, 29.89], [-0.91, 3.09, 29.35], [-3.55, 0.42, 29.0], [-15.26, 1.64, 28.51], [-2.37, 3.95, 28.09], [-15.34, 4.18, 27.63], [-2.75, 1.18, 27.06], [-1.26, 0.19, 26.2], [-3.74, 2.96, 26.85], [-0.14, 1.83, 25.78], [-2.17, 3.41, 25.54], [-9.84, 4.2, 43.46], [-12.58, 1.67, 43.27], [-11.16, 0.38, 42.52], [-13.81, 2.95, 42.34], [-10.22, 1.88, 41.65], [-12.46, 4.26, 41.39], [-9.88, 4.27, 40.85], [-12.89, 1.91, 40.52], [-11.18, 2.98, 39.91], [-13.79, 0.36, 39.6], [-10.4, 1.36, 39.02], [-12.48, 3.98, 38.6], [-9.9, 3.98, 38.27], [-13.04, 1.33, 37.81], [-11.18, 0.35, 37.27], [-13.76, 3.01, 36.93], [-10.46, 2.02, 36.39], [-12.46, 4.36, 35.87], [-9.88, 4.36, 35.68], [-13.04, 2.02, 35.16], [-11.18, 3.01, 34.62], [-13.76, 0.35, 34.28], [-10.46, 1.33, 33.74], [-12.48, 3.97, 33.23], [-9.89, 3.97, 33.03], [-13.04, 1.33, 32.51], [-11.18, 0.35, 31.97], [-13.76, 3.01, 31.63], [-10.46, 2.02, 31.09], [-12.47, 4.32, 30.59], [-9.89, 4.38, 30.34], [-12.91, 1.89, 29.91], [-11.22, 3.04, 29.32], [-13.74, 0.28, 28.99], [-10.02, 1.74, 28.35], [-12.7, 3.7, 28.0], [-10.2, 4.28, 27.66], [-12.86, 1.05, 27.15], [-11.79, 4.67, 26.01], [-14.24, 2.56, 26.91], [-10.65, 2.91, 25.56], [-13.31, 3.44, 25.36]], "largest_force_eV_per_A": 0.077}, "notes_on_the_results": {"warnings": ["The interface has rearranged, moving an atom of O in ZrO₂ by 1.3 Å. The work includes that, and another search could end elsewhere."]}, "run_times": ["structure search with the learned potential PET-MAD and D3 (266 atoms): 922 s on 16 vCPUs (AMD EPYC).", "r²SCAN+rVV10 potentials and edges of a bulk crystal in our DFT code, 2 runs (4 to 12 atoms): 4 to 8 s each on 16 vCPUs (AMD EPYC, Intel Xeon).", "HSE06 band edges of a bulk crystal in our DFT code, 2 runs (4 to 12 atoms): 8 s each on 16 vCPUs (AMD EPYC, Intel Xeon).", "r²SCAN+rVV10 relaxation of a slab in our DFT code, 3 runs (126 to 266 atoms): 72 to 914 s each on 16 vCPUs (AMD EPYC, Intel Xeon).", "r²SCAN+rVV10 single point of a slab in our DFT code, 3 runs (126 to 266 atoms): 33 to 182 s each on 16 vCPUs (AMD EPYC, Intel Xeon)."]}